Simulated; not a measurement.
{"formula": "FrRbI2", "space_group": "R-3m", "property": "orbital make-up of the electronic states", "method": {"name": "r²SCAN+rVV10, with Löwdin's projections of the states", "program": "our DFT code", "known_error": "In our tests on 61 crystals, our DFT code and VASP agreed within 0.05 eV on a centre and 1 point on a share nine times in ten, but another choice of orbitals often changes a share by 10 to 60% of itself, and typically moves a centre by 0.1 eV, or by 0.3 for an early metal's d and 0.7 for a metal's p."}, "notes": ["Our DFT code projects the states on free atoms' orbitals, made orthogonal by Löwdin's method, and our own script averages over energy, so counts and shares are approximate.", "A shell's centre is the mean energy of the middle 80% of its filled states, over all its element's atoms, and its marks are the means around their 10% and 90% points. Its count includes its share of the bonds, so a formally empty shell has one too.", "Energies are from the valence-band top, and states are counted down to −17 eV. A shell may have gaps between its marks, so its centre is a mean and needn't be a level. Weight in a distant band can pull a mark far out, and the centre too.", "The shares of the highest filled and the lowest empty state are means over any states that are degenerate with them. Those within 0.3 eV can differ, since a flatter band nearby can outweigh that state.", "These states are calculated without spin–orbit coupling, which would split I 5p and Rb 4p.", "The remaining notes are on the crystal's structure and ground state.", "Nearly all the compounds of Fr from which the hull is built are copies of like elements' compounds, so a missing competing phase is likelier than usual.", "The gap of a halide in r²SCAN+rVV10 is typically 25 to 35% too narrow, by our tests.", "With spin–orbit coupling a gap in r²SCAN+rVV10 is usually too narrow, so it needn't be nearer the real one than the gap without."], "caution": "Some of these results are doubtful; see the notes after them.", "values": {"filled_shells": {"Rb 4p": {"electrons_per_atom": 6.0, "centre_eV": -9.36, "lower_mark_eV": -9.5, "upper_mark_eV": -9.3}, "I 5p": {"electrons_per_atom": 5.7, "centre_eV": -0.37, "lower_mark_eV": -0.8, "upper_mark_eV": -0.1}}, "shares_within_0.3_eV_of_the_valence_band_top_percent": {"I 5p": 97, "the rest": 3}, "shares_within_0.3_eV_of_the_conduction_band_bottom_percent": {"I 5p": 3, "the rest": 97}, "shares_of_the_highest_filled_state_percent": {"I 5p": 98, "the rest": 2}, "shares_of_the_lowest_empty_state_percent": {"I 5p": 1, "the rest": 99}}, "structure": {"cell": {"a": 5.316, "c": 26.447}, "sites": [["Fr", "3a", 0, 0, 0], ["Rb", "3b", 0, 0, 0.5], ["I", "6c", 0, 0, 0.243]], "relaxed_in": "r²SCAN+rVV10", "starting_structure": "a guess, made by putting other elements into another crystal's structure, with its cell estimated from like compounds, by learned potentials and a fit to DFT's volumes"}, "ground_state": {"method": "r²SCAN+rVV10", "program": "our DFT code", "energy_above_hull_meV_per_atom": 32, "magnetic_order": "none"}, "notes_on_the_results": {"notes": ["The highest energy at which Rb 4p holds most of the states is −9.24 eV, and the next band begins 3.25 eV above that.", "The rest of the states lies in shells that aren't named, such as most elements' outer s, or in no orbital, as between the atoms. At the conduction-band bottom it is so large that the named shells are a poor description. Most metals' empty p shells aren't projected on, so their neighbours' counts and shares take in part of that weight."]}, "run_times": {"this_property": ["Our DFT code, r²SCAN+rVV10 single point with density of states (4 atoms, 6×6×6 k-mesh, 12×12×12 k-mesh for the density of states): 14 s on 16 vCPUs (Intel Xeon)."]}}